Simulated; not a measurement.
{"material": "P4/mmm TiAlN₂(001) [rock salt (100)] on R-3m RbLaO₂(10-14)", "family": "metals on semiconductors and insulators", "design": {"substrate": "RbLaO2", "film": "TiAlN2", "fit": 1}, "method": "One abrupt interface between two stoichiometric slabs in vacuum, at 0 K, with the film strained to the substrate. Indices are on the axes of each space group's standard setting. Each crystal was relaxed beforehand in r²SCAN+rVV10 in VASP. The learned potential PET-MAD ranked its faces and endings, and with D3 chose the arrangement, and but for magnetic metals and some other magnets set the film's thinning and inner displacements and each slab's far face, which DFT holds as they are. r²SCAN+rVV10 in our DFT code (PAW, 480 eV, dipole correction) relaxed up to 6 Å on each side of the interface, and the same atoms of each slab alone, for up to three pairs of endings. The values are those of the pair with the highest work of separation less the cost of its two cuts, which is the potential's less what the bare slabs gain in DFT. Band edges are those of the unstrained bulk crystals in HSE06, plus any spin–orbit shift from r²SCAN in VASP, lined up by the atoms' potentials in each slab's middle, and followed to the interface along any field there.", "check_against_measurements": {"summary": "The barriers were compared with published measurements on 249 pairs, whatever face was measured and with a pair's two barriers related by its measured gap, and were 0.45 eV off for electrons and 0.53 for holes (root mean square), with the largest misses on wide gaps. Their differences between two substrates under one metal beat predicting none, though for electrons only narrowly without the gaps of over 5 eV, but those between two metals on one substrate didn't: they were 0.44 eV off against 0.38, though 70% of those measured at 0.2 eV or more had the right sign. The works were compared with those of 62 pairs, mostly from liquid drops on ceramics or glass and then raised by 28% (the median by which the solid metals' calculated surface energies exceed their liquids' measured surface tensions), and were 0.76 J/m² too high on average, most of all on nitrides, SiC and diamond, and their differences were worse than predicting none (1.04 against 0.54 J/m²). The dipole is unchecked. Where two metals' barriers were calculated to differ by 0.65 eV or more, the measured difference was typically a third of that, so a ranking of metals is the calculation's, and may not hold in real contacts. The 25 electron barriers that were calculated at 0.6 eV or less, with 1.5 eV or more for holes, were 0.5 eV too low on average. About a fifth of the library was added after this comparison: most of its magnets, ordered alloys and semimetals, every crystal of over 24 atoms, and those with Pr, Nd or a noble gas. Eleven electron barriers with those metals, seven of them Cr's, were then 0.77 eV off, or 0.43 without Cr on BN, which was 2.2 eV too low. Three more were stopped unfinished.", "properties": {"electron barrier": {"bar": "missed, with an error in a change of substrate of 0.63 eV, against a bar of 0.40 and 1.31 for predicting no change", "least_change_taken_as_resolved": "0.65 eV"}, "hole barrier": {"bar": "missed, with an error in a change of substrate of 0.80 eV, against a bar of 0.40 and 1.71 for predicting no change", "least_change_taken_as_resolved": "0.8 eV"}}, "failed": {"a barrier's change between two metals on one substrate": "an error of 0.44 eV, against a bar of 0.40 and 0.38 for predicting no change", "work of separation": "an error in a change of 1.04 J/m², against a bar of 0.45 and 0.54 for predicting no change"}}, "known_limit": "Against measurements of liquid metals on crystals with a gap, this method's works of separation did worse than predicting no change. They are those of ideal, clean faces, and can be many times the measured ones, above all on diamond, SiC and nitrides. Our DFT code often warns that a k-mesh, which is shifted off Γ, lacks the crystal's symmetry. For 107 bulk crystals with that warning, the HSE06 gaps were within 0.1 eV of VASP's. Its effect on the slabs is untested.", "warnings": ["Under this face, TiAlN₂'s ordered cell has planes with unlike shares of Al and Ti, where a random alloy's are alike. So its bare levels and the values belong to this ordering and ending, and needn't be the alloy's.", "TiAlN₂ is a small ordered cell, which stands for a crystal whose mixed atoms are usually disordered.", "Nothing tests how far the two crystals would react in time, or whether this interface could be grown. Other faces, endings or oxygen contents can give very different values."], "caution": "Some of these results are doubtful; see the notes after them.", "substrate": {"formula": "RbLaO2", "space_group": "R-3m", "lattice_lengths_A": [3.722, 3.722, 19.47], "face": "(10-14)", "cells_in_the_ending": 1, "outer_planes_before_relaxing": "RbLaO, O at 0.5 Å, RbLaO at 2.8 Å", "on_the_relaxed_bare_face": "each element's outermost atom lies at a depth of 0.0 Å for Rb, 0.1 Å for O and 0.3 Å for La", "hse06_gap_eV": 4.75, "r2scan_rvv10_gap_without_spin_orbit_coupling_eV": 3.78, "spin_orbit_coupling_included": true, "bare_ionisation_energy_eV": 4.5, "bare_electron_affinity_eV": -0.25}, "film": {"formula": "TiAlN2", "space_group": "P4/mmm", "lattice_lengths_A": [2.923, 2.923, 4.207], "face": "(001)", "cells_in_the_ending": 1, "outer_planes_before_relaxing": "AlN, TiN at 2.1 Å", "on_the_relaxed_bare_face": "each element's outermost atom lies at a depth of 0.0 Å for N, 0.1 Å for Al and 2.1 Å for Ti", "note": "The lattice lengths are the unstrained crystal's, and the bare levels the strained film's.", "bare_work_function_eV": 2.74}, "fit": "13 cells of TiAlN₂(001) on 4 of RbLaO₂(10-14), with [2-30] along [4-40-1], in 115.9 Å² and 268 atoms; the film is strained by +4.4% and −0.1% in the plane and −1.2% along its normal", "values": {"electron_barrier_eV": 0.66, "hole_barrier_eV": 4.09, "work_of_separation_J_per_m2": 1.18, "shortest_distance_across_A": 1.74, "interface_dipole_eV": 2.33}, "standard_errors": {"electron_barrier_eV": 0.07, "hole_barrier_eV": 0.07, "interface_dipole_eV": 0.07}, "definitions": {"electron_barrier_eV": "The substrate's conduction edge less the Fermi level.", "hole_barrier_eV": "The Fermi level less the substrate's valence edge.", "work_of_separation_J_per_m2": "The energy to part the interface into two relaxed slabs, with the film still strained.", "shortest_distance_across_A": "The shortest distance between an atom of the substrate and one of the film.", "interface_dipole_eV": "How far joining raises the film's levels against the substrate's, from where a common vacuum level puts them.", "standard_errors": "Rough allowances for tied endings, a field in a slab, charge in r²SCAN's bands or a semimetal's gap on the k-mesh. They aren't statistical, and leave out the method's own error."}, "search": ["the learned potential PET-MAD, with D3's dispersion, relaxed 32 placings of 2 pairs of endings, and has a work of separation of 1.17 J/m² for this one", "RbLaO₂ ends, before relaxing and in one cell of its face, in RbLaO, O at 0.5 Å, RbLaO at 2.8 Å", "TiAlN₂ ends, before relaxing and in one cell of its face, in AlN, TiN at 2.1 Å", "TiAlN₂'s indices are on its ordered cell's axes, and its (001) is the (100) face of its parent rock salt"], "other_endings": ["in the same DFT with TiAlN₂ ending in TiN, AlN at 2.1 Å, which ranks 0.42 J/m² behind: electron barrier 0.64 eV, hole barrier 4.11 eV, dipole +1.36 eV and work of separation 0.77 J/m², with a bare work function of 1.75 eV for TiAlN₂ and Ti–O nearest across (its joined cell's furthest atom, of O, moved 0.57 Å; less sure, for a field in a slab)"], "bonding": "shortest distance across 1.74 Å (Al–O, the film's atom first); contacts within 1.17 times their covalent radii and 0.7 Å of both atoms' shortest: Al–O 2.6 per nm² at 1.74–1.83 Å, N–La 2.6 per nm² at 2.54–3.09 Å, N–Rb 5.2 per nm² at 2.97–3.32 Å, Al–Rb 5.2 per nm² at 3.27–3.65 Å, Al–La 1.7 per nm² at 3.29–3.33 Å", "structure": {"cell_A": [[7.445, 7.784, 0.0], [-7.445, 7.784, 0.0], [0.0, 0.0, 43.2]], "symbols": "O Rb La O O Rb La O O Rb La O O Rb La O O Rb La O O Rb La O O Rb La O O Rb La O O Rb La O O Rb La O O Rb La O O Rb La O O Rb La O O Rb La O O Rb La O O Rb La O O Rb La O O Rb La O O Rb La O O Rb La O O Rb La O O Rb La O O Rb La O O Rb La O O Rb La O O Rb La O O Rb La O O Rb La O Ti N Al N Ti N Al N Ti N Al N Ti N Al N Ti N Al N Ti N Al N Ti N Al N Ti N Al N Ti N Al N Ti N Al N Ti N Al N Ti N Al N Ti N Al N Ti N Al N Ti N Al N Ti N Al N Ti N Al N Ti N Al N Ti N Al N Ti N Al N Ti N Al N Ti N Al N Ti N Al N Ti N Al N Ti N Al N Ti N Al N Ti N Al N Ti N Al N Ti N Al N Ti N Al N Ti N Al N Ti N Al N Ti N Al N Ti N Al N Ti N Al N Ti N Al N Ti N Al N Ti N Al N Ti N Al N", "substrate_atoms": 112, "positions_from_the_learned_potential_A": [[5.58, 7.28, 7.01], [0.0, 12.69, 6.8], [-0.0, 8.73, 7.12], [-1.86, 10.4, 7.3], [0.0, 9.0, 9.45], [5.59, 6.66, 9.74], [-1.86, 10.63, 9.67], [3.72, 4.4, 9.95], [-1.86, 10.75, 12.16], [0.0, 8.45, 12.4], [0.0, 12.34, 12.4], [5.58, 6.14, 12.64], [-0.0, 12.53, 14.85], [-1.86, 10.23, 15.09], [5.58, 6.34, 15.09], [-3.72, 7.92, 15.33], [5.58, 6.53, 17.54], [0.0, 12.01, 17.78], [0.0, 8.12, 17.78], [-1.86, 9.7, 18.01], [-0.05, 8.32, 20.23], [5.61, 6.0, 20.42], [-1.89, 9.9, 20.43], [-3.77, 11.56, 20.81], [-1.96, 10.1, 22.83], [-3.91, 7.91, 23.26], [-3.63, 11.67, 23.16], [-1.78, 13.06, 23.05], [1.86, 7.28, 7.01], [3.73, 4.9, 6.8], [-3.72, 8.73, 7.12], [1.86, 2.61, 7.3], [-3.72, 9.0, 9.45], [1.86, 6.66, 9.74], [1.86, 2.84, 9.67], [0.0, 4.4, 9.95], [1.86, 2.97, 12.16], [-3.72, 8.45, 12.4], [3.72, 4.56, 12.4], [1.86, 6.14, 12.64], [3.72, 4.75, 14.85], [1.86, 2.44, 15.09], [1.86, 6.34, 15.09], [0.0, 0.14, 15.33], [1.86, 6.53, 17.54], [3.72, 4.22, 17.78], [-3.72, 8.12, 17.78], [-5.58, 9.7, 18.01], [-3.74, 8.33, 20.28], [1.83, 6.07, 20.54], [1.84, 2.16, 20.48], [-0.02, 3.77, 20.78], [1.85, 2.46, 22.91], [7.36, 7.74, 23.26], [-0.03, 3.83, 23.26], [1.47, 5.75, 23.66], [-5.58, 7.28, 7.01], [-3.72, 4.9, 6.8], [3.72, 8.73, 7.12], [1.86, 10.4, 7.3], [3.72, 9.0, 9.45], [-5.58, 6.66, 9.74], [1.86, 10.63, 9.67], [0.0, 12.18, 9.95], [1.86, 10.75, 12.16], [3.72, 8.45, 12.4], [-3.72, 4.56, 12.4], [-5.58, 6.14, 12.64], [-3.72, 4.75, 14.85], [1.86, 10.23, 15.09], [-5.58, 6.34, 15.09], [0.0, 7.92, 15.33], [-5.58, 6.53, 17.54], [-3.72, 4.22, 17.78], [3.72, 8.12, 17.78], [1.86, 9.7, 18.01], [3.75, 8.31, 20.24], [-5.56, 6.01, 20.5], [1.88, 9.87, 20.44], [0.05, 11.49, 20.84], [1.88, 9.95, 22.78], [-0.15, 7.89, 23.11], [-0.02, 11.54, 23.17], [2.08, 12.7, 23.92], [-1.86, 7.28, 7.01], [0.0, 4.9, 6.8], [-0.0, 0.94, 7.12], [-1.86, 2.61, 7.3], [0.0, 1.22, 9.45], [-1.86, 6.66, 9.74], [-1.86, 2.84, 9.67], [-3.72, 4.4, 9.95], [-1.86, 2.97, 12.16], [-0.0, 0.66, 12.4], [-0.0, 4.56, 12.4], [-1.86, 6.14, 12.64], [-0.0, 4.75, 14.85], [-1.86, 2.44, 15.09], [-1.86, 6.34, 15.09], [3.72, 7.92, 15.33], [-1.86, 6.53, 17.54], [0.0, 4.22, 17.78], [-0.0, 0.33, 17.78], [5.58, 9.7, 18.01], [0.04, 0.53, 20.25], [-1.88, 6.01, 20.53], [-1.82, 2.09, 20.43], [3.78, 11.5, 20.79], [-1.72, 2.19, 22.89], [3.8, 7.77, 23.23], [3.79, 11.33, 23.18], [-1.98, 5.44, 23.79], [2.62, 4.67, 36.36], [-3.11, 11.25, 36.4], [-3.1, 11.26, 34.38], [2.62, 4.67, 34.38], [2.62, 4.67, 32.33], [-3.1, 11.25, 32.33], [-3.15, 11.27, 30.3], [2.59, 4.68, 30.25], [2.56, 4.74, 28.16], [-3.12, 11.3, 28.31], [-3.04, 11.4, 26.35], [2.99, 4.94, 25.98], [4.91, 8.26, 36.36], [6.63, 7.06, 36.4], [6.63, 7.06, 34.38], [4.91, 8.26, 34.38], [4.92, 8.26, 32.33], [6.63, 7.06, 32.33], [6.64, 7.1, 30.31], [4.9, 8.29, 30.27], [4.92, 8.29, 28.23], [6.66, 7.06, 28.35], [-0.7, 14.77, 26.36], [5.13, 8.06, 26.06], [2.05, 7.66, 36.36], [3.77, 6.46, 36.4], [3.77, 6.46, 34.38], [2.05, 7.66, 34.38], [2.05, 7.66, 32.33], [3.77, 6.46, 32.33], [3.73, 6.49, 30.28], [2.04, 7.66, 30.25], [1.99, 7.62, 28.17], [3.77, 6.49, 28.26], [4.16, 6.43, 26.32], [1.95, 7.88, 25.95], [-0.24, 4.07, 36.36], [1.48, 2.87, 36.4], [1.48, 2.87, 34.38], [-0.24, 4.07, 34.38], [-0.24, 4.07, 32.33], [1.48, 2.87, 32.33], [1.43, 2.91, 30.24], [-0.25, 4.06, 30.22], [-0.24, 4.07, 27.88], [1.48, 2.86, 28.16], [1.43, 2.42, 26.12], [-0.13, 3.51, 25.85], [-3.11, 3.47, 36.36], [-1.39, 2.27, 36.4], [-1.38, 2.27, 34.38], [-3.1, 3.47, 34.38], [-3.1, 3.47, 32.33], [-1.38, 2.27, 32.33], [-1.39, 2.34, 30.23], [-3.08, 3.46, 30.24], [-3.12, 3.52, 28.07], [-1.4, 2.26, 28.14], [-1.59, 2.18, 26.07], [4.15, 10.94, 25.9], [1.47, 10.66, 36.36], [3.19, 9.46, 36.4], [3.2, 9.46, 34.38], [1.48, 10.65, 34.38], [1.48, 10.66, 32.33], [3.2, 9.46, 32.33], [3.21, 9.47, 30.25], [1.49, 10.63, 30.3], [1.5, 10.7, 28.29], [3.17, 9.45, 28.2], [2.89, 9.57, 26.21], [1.31, 10.72, 26.13], [-1.39, 10.06, 36.36], [0.33, 8.86, 36.4], [0.33, 8.86, 34.38], [-1.39, 10.06, 34.38], [-1.38, 10.06, 32.33], [0.33, 8.86, 32.33], [0.34, 8.81, 30.26], [-1.39, 10.04, 30.32], [-1.38, 10.1, 28.34], [0.31, 8.86, 28.23], [0.22, 8.98, 26.25], [-1.39, 10.26, 26.21], [-0.82, 7.06, 36.36], [0.9, 5.87, 36.4], [0.91, 5.87, 34.38], [-0.81, 7.06, 34.38], [-0.81, 7.06, 32.33], [0.91, 5.86, 32.33], [0.87, 5.83, 30.24], [-0.82, 7.04, 30.23], [-0.84, 6.99, 28.11], [0.87, 5.86, 28.16], [1.68, 6.09, 25.35], [-1.08, 7.5, 25.9], [-3.68, 6.46, 36.36], [-1.96, 5.27, 36.4], [-1.96, 5.27, 34.38], [-3.68, 6.46, 34.38], [-3.67, 6.46, 32.33], [-1.96, 5.27, 32.33], [-1.92, 5.24, 30.23], [-3.64, 6.46, 30.27], [-3.64, 6.38, 28.18], [-1.95, 5.24, 28.13], [-2.14, 6.05, 25.4], [-3.87, 6.45, 26.01], [0.9, 13.65, 36.36], [2.62, 12.45, 36.4], [2.63, 12.45, 34.38], [0.9, 13.65, 34.38], [0.91, 13.65, 32.33], [2.62, 12.45, 32.33], [2.69, 12.44, 30.3], [0.92, 13.66, 30.34], [0.96, 13.59, 28.35], [2.64, 12.44, 28.31], [2.37, 12.53, 25.69], [0.83, 13.57, 26.26], [-1.96, 13.05, 36.36], [-0.24, 11.85, 36.4], [-0.24, 11.85, 34.38], [-1.96, 13.05, 34.38], [-1.96, 13.05, 32.33], [-0.24, 11.85, 32.33], [-0.22, 11.84, 30.35], [-1.98, 13.06, 30.34], [-1.93, 13.06, 28.37], [-0.23, 11.86, 28.39], [-0.26, 11.88, 26.44], [-1.81, 13.03, 26.3], [-4.25, 9.46, 36.36], [-2.53, 8.26, 36.4], [-2.53, 8.26, 34.38], [-4.25, 9.46, 34.38], [-4.25, 9.46, 32.33], [-2.53, 8.26, 32.33], [-2.52, 8.22, 30.26], [-4.26, 9.47, 30.28], [-4.26, 9.51, 28.26], [-2.55, 8.29, 28.23], [-2.53, 8.7, 26.28], [-4.14, 9.71, 26.04], [0.33, 1.07, 36.36], [-5.4, 7.66, 36.4], [-5.39, 7.66, 34.38], [0.33, 1.07, 34.38], [0.33, 1.07, 32.33], [-5.39, 7.66, 32.33], [-5.36, 7.66, 30.29], [0.33, 1.1, 30.28], [0.34, 1.05, 28.26], [-5.36, 7.64, 28.29], [-5.47, 7.37, 26.36], [0.52, 0.75, 26.09]], "relaxed_positions_A": [[5.58, 7.28, 7.01], [0.0, 12.69, 6.8], [-0.0, 8.73, 7.12], [-1.86, 10.4, 7.3], [0.0, 9.0, 9.45], [5.59, 6.66, 9.74], [-1.86, 10.63, 9.67], [3.72, 4.4, 9.95], [-1.86, 10.75, 12.16], [0.0, 8.45, 12.4], [0.0, 12.34, 12.4], [5.58, 6.14, 12.64], [0.0, 12.53, 14.85], [-1.86, 10.23, 15.09], [5.58, 6.34, 15.09], [-3.72, 7.92, 15.33], [5.58, 6.53, 17.54], [0.0, 12.01, 17.78], [0.0, 8.12, 17.78], [-1.86, 9.7, 18.01], [-0.05, 8.34, 20.21], [5.61, 5.99, 20.41], [-1.88, 9.92, 20.44], [-3.76, 11.56, 20.79], [-1.96, 10.11, 22.83], [-3.94, 7.94, 23.28], [-3.63, 11.69, 23.17], [-1.79, 13.08, 23.02], [1.86, 7.28, 7.01], [3.73, 4.9, 6.8], [-3.72, 8.73, 7.12], [1.86, 2.61, 7.3], [-3.72, 9.0, 9.45], [1.86, 6.66, 9.74], [1.86, 2.84, 9.67], [0.0, 4.4, 9.95], [1.86, 2.97, 12.16], [-3.72, 8.45, 12.4], [3.72, 4.56, 12.4], [1.86, 6.14, 12.64], [3.72, 4.75, 14.85], [1.86, 2.44, 15.09], [1.86, 6.34, 15.09], [0.0, 0.14, 15.33], [1.86, 6.53, 17.54], [3.72, 4.22, 17.78], [-3.72, 8.12, 17.78], [-5.58, 9.7, 18.01], [-3.73, 8.34, 20.26], [1.83, 6.06, 20.57], [1.84, 2.18, 20.48], [-0.02, 3.76, 20.77], [1.85, 2.46, 22.88], [7.35, 7.75, 23.26], [-0.03, 3.82, 23.31], [1.49, 5.76, 23.65], [-5.58, 7.28, 7.01], [-3.72, 4.9, 6.8], [3.72, 8.73, 7.12], [1.86, 10.4, 7.3], [3.72, 9.0, 9.45], [-5.58, 6.66, 9.74], [1.86, 10.63, 9.67], [0.0, 12.18, 9.95], [1.86, 10.75, 12.16], [3.72, 8.45, 12.4], [-3.72, 4.56, 12.4], [-5.58, 6.14, 12.64], [-3.72, 4.75, 14.85], [1.86, 10.23, 15.09], [-5.58, 6.34, 15.09], [0.0, 7.92, 15.33], [-5.58, 6.53, 17.54], [-3.72, 4.22, 17.78], [3.72, 8.12, 17.78], [1.86, 9.7, 18.01], [3.75, 8.32, 20.22], [-5.57, 6.02, 20.5], [1.88, 9.89, 20.45], [0.05, 11.5, 20.82], [1.88, 9.96, 22.77], [-0.15, 7.9, 23.11], [-0.01, 11.56, 23.18], [2.06, 12.71, 23.91], [-1.86, 7.28, 7.01], [0.0, 4.9, 6.8], [-0.0, 0.94, 7.12], [-1.86, 2.61, 7.3], [0.0, 1.22, 9.45], [-1.86, 6.66, 9.74], [-1.86, 2.84, 9.67], [-3.72, 4.4, 9.95], [-1.86, 2.97, 12.16], [0.0, 0.66, 12.4], [0.0, 4.56, 12.4], [-1.86, 6.14, 12.64], [0.0, 4.75, 14.85], [-1.86, 2.44, 15.09], [-1.86, 6.34, 15.09], [3.72, 7.92, 15.33], [-1.86, 6.53, 17.54], [0.0, 4.22, 17.78], [0.0, 0.33, 17.78], [5.58, 9.7, 18.01], [0.05, 0.53, 20.24], [-1.88, 6.02, 20.56], [-1.82, 2.11, 20.44], [3.77, 11.49, 20.79], [-1.73, 2.2, 22.85], [3.82, 7.77, 23.22], [3.79, 11.34, 23.21], [-1.98, 5.44, 23.79], [2.61, 4.66, 36.41], [-3.11, 11.24, 36.44], [-3.11, 11.25, 34.42], [2.62, 4.66, 34.42], [2.62, 4.66, 32.37], [-3.11, 11.24, 32.37], [-3.17, 11.26, 30.33], [2.58, 4.67, 30.28], [2.54, 4.74, 28.16], [-3.13, 11.3, 28.35], [-3.04, 11.4, 26.39], [3.01, 4.98, 25.95], [4.9, 8.25, 36.41], [6.62, 7.05, 36.44], [6.63, 7.05, 34.42], [4.91, 8.25, 34.42], [4.91, 8.25, 32.37], [6.63, 7.05, 32.37], [6.63, 7.1, 30.34], [4.9, 8.28, 30.3], [4.92, 8.29, 28.23], [6.66, 7.04, 28.37], [-0.68, 14.75, 26.38], [5.16, 8.04, 26.06], [2.04, 7.65, 36.41], [3.76, 6.45, 36.44], [3.76, 6.46, 34.42], [2.04, 7.65, 34.42], [2.04, 7.65, 32.37], [3.76, 6.45, 32.37], [3.72, 6.48, 30.3], [2.03, 7.64, 30.28], [1.98, 7.59, 28.17], [3.78, 6.49, 28.27], [4.2, 6.41, 26.35], [1.91, 7.91, 25.94], [-0.25, 4.06, 36.41], [1.47, 2.86, 36.44], [1.47, 2.86, 34.42], [-0.25, 4.06, 34.42], [-0.25, 4.06, 32.37], [1.47, 2.86, 32.37], [1.42, 2.89, 30.26], [-0.25, 4.05, 30.24], [-0.25, 4.06, 27.92], [1.46, 2.86, 28.17], [1.41, 2.37, 26.14], [-0.14, 3.42, 25.81], [-3.11, 3.46, 36.41], [-1.4, 2.26, 36.44], [-1.39, 2.26, 34.42], [-3.11, 3.46, 34.42], [-3.11, 3.46, 32.37], [-1.39, 2.26, 32.37], [-1.4, 2.32, 30.26], [-3.09, 3.45, 30.27], [-3.13, 3.51, 28.1], [-1.4, 2.24, 28.14], [-1.64, 2.2, 26.09], [4.12, 10.91, 25.86], [1.47, 10.65, 36.41], [3.19, 9.45, 36.44], [3.19, 9.45, 34.42], [1.47, 10.64, 34.42], [1.47, 10.65, 32.37], [3.19, 9.45, 32.37], [3.2, 9.45, 30.28], [1.49, 10.61, 30.34], [1.51, 10.71, 28.31], [3.16, 9.43, 28.21], [2.85, 9.58, 26.24], [1.3, 10.73, 26.14], [-1.4, 10.05, 36.41], [0.32, 8.85, 36.44], [0.33, 8.85, 34.42], [-1.39, 10.05, 34.42], [-1.39, 10.05, 32.37], [0.33, 8.85, 32.37], [0.34, 8.79, 30.29], [-1.39, 10.03, 30.36], [-1.38, 10.08, 28.37], [0.3, 8.86, 28.25], [0.2, 8.97, 26.27], [-1.38, 10.27, 26.23], [-0.82, 7.05, 36.41], [0.89, 5.86, 36.44], [0.9, 5.86, 34.42], [-0.82, 7.05, 34.42], [-0.82, 7.05, 32.37], [0.9, 5.86, 32.37], [0.87, 5.82, 30.26], [-0.82, 7.03, 30.26], [-0.84, 6.98, 28.1], [0.86, 5.85, 28.16], [1.73, 6.13, 25.33], [-1.12, 7.52, 25.9], [-3.69, 6.45, 36.41], [-1.97, 5.26, 36.44], [-1.96, 5.26, 34.42], [-3.68, 6.45, 34.42], [-3.68, 6.45, 32.37], [-1.96, 5.26, 32.37], [-1.93, 5.23, 30.26], [-3.64, 6.45, 30.3], [-3.63, 6.35, 28.2], [-1.95, 5.22, 28.15], [-2.16, 6.07, 25.41], [-3.9, 6.37, 26.01], [0.89, 13.64, 36.41], [2.61, 12.44, 36.44], [2.62, 12.44, 34.42], [0.9, 13.64, 34.42], [0.9, 13.64, 32.37], [2.62, 12.44, 32.37], [2.69, 12.43, 30.34], [0.92, 13.64, 30.38], [0.96, 13.56, 28.39], [2.64, 12.43, 28.35], [2.36, 12.5, 25.7], [0.82, 13.53, 26.28], [-1.97, 13.04, 36.41], [-0.25, 11.84, 36.44], [-0.25, 11.84, 34.42], [-1.97, 13.04, 34.42], [-1.96, 13.04, 32.37], [-0.25, 11.84, 32.37], [-0.22, 11.82, 30.39], [-1.98, 13.06, 30.38], [-1.92, 13.06, 28.4], [-0.24, 11.84, 28.44], [-0.26, 11.87, 26.48], [-1.8, 13.0, 26.31], [-4.26, 9.45, 36.41], [-2.54, 8.25, 36.44], [-2.54, 8.25, 34.42], [-4.26, 9.45, 34.42], [-4.26, 9.45, 32.37], [-2.54, 8.25, 32.37], [-2.52, 8.21, 30.28], [-4.27, 9.46, 30.31], [-4.28, 9.49, 28.27], [-2.56, 8.29, 28.25], [-2.53, 8.73, 26.31], [-4.13, 9.75, 26.05], [0.32, 1.06, 36.41], [-5.4, 7.65, 36.44], [-5.4, 7.65, 34.42], [0.32, 1.06, 34.42], [0.33, 1.06, 32.37], [-5.4, 7.65, 32.37], [-5.37, 7.65, 30.31], [0.32, 1.09, 30.31], [0.33, 1.03, 28.26], [-5.35, 7.62, 28.33], [-5.47, 7.29, 26.4], [0.58, 0.68, 26.09]], "largest_force_eV_per_A": 0.051}, "notes_on_the_results": {"warnings": ["The slab of RbLaO₂ carries a field, by which its levels are put 0.47 eV lower at the interface than in its middle. The values are less sure for that.", "The crystals have begun to react or mix, and the values include that. These atoms have lost at least half of their shortest bonds to their own crystal, and are bonded to the other: 2 Al of TiAlN₂ (from N to O)."]}, "run_times": ["structure search with the learned potential PET-MAD and D3 (268 atoms): 392 s on 16 vCPUs (Intel Xeon).", "r²SCAN+rVV10 potentials and edges of a bulk crystal in our DFT code (4 atoms): 8 s on 16 vCPUs (AMD EPYC).", "HSE06 band edges of a bulk crystal in our DFT code (4 atoms): 8 s on 16 vCPUs (AMD EPYC).", "r²SCAN+rVV10 relaxation of a slab in our DFT code, 4 runs (268 atoms): 3,651 to 7,764 s each on 16 vCPUs (AMD EPYC).", "r²SCAN+rVV10 single point of a slab in our DFT code, 2 runs (268 atoms): 3,493 to 3,614 s each on 60 vCPUs (Intel Xeon).", "r²SCAN+rVV10 relaxation of a slab in our DFT code, 3 runs (112 to 156 atoms): 98 to 105 s each on 16 vCPUs (AMD EPYC).", "r²SCAN+rVV10 single point of a slab in our DFT code, 3 runs (112 to 156 atoms): 128 to 219 s each on 16 vCPUs (AMD EPYC, Intel Xeon)."]}